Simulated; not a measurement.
{"property": "binding of a point defect to a dislocation", "host": "Cu", "host_structure": "fcc", "dislocation": "1/2⟨110⟩ edge dislocation", "burgers_vector": "1/2⟨110⟩, 2.52 Å long", "line": "⟨112⟩", "glide_plane": "{111}", "defect": "interstitial O", "series": ["Interstitials at the 1/2⟨110⟩ edge dislocation in Cu, by defect", "Interstitial O at the dislocations of Cu, by dislocation", "Interstitial O at the 1/2⟨110⟩ edge dislocation in fcc elements, by host"], "definition": "The defect's energy in the perfect crystal less that at its best place found at the core, each over the same cell without it, so that a positive value means attraction. The defect is defined by the atoms added and removed, and may take any shape.", "cell": "A periodic cell of 744 atoms, 8.7 Å long along the line, has two straight dislocations of opposite sign. Each lies 22 Å from the nearest other, and the cell was strained to cancel its mean normal stresses across the line, which leaves shear stresses of up to 0.7 GPa. Like dislocations repeat every 39 Å on a glide plane, which makes a split or spread core narrower than a lone one. One dislocation takes the defect.", "method": "Plane-wave PAW DFT in our DFT code, at 0 K, with no vibrations or spin–orbit coupling. Every run has a cutoff of 330 eV (the middle of its fade, and below the program's default for many elements), with our DFT code's larger frozen core for Cu, and Gaussian smearing of 0.25 eV. PBEsol relaxed the structures, at its own lattice. The values in r²SCAN and RPBE are single points on those, scaled to each one's own volume. Each supercell's energy follows our DFT code's search for lower electronic states, magnetic ones included. The reference is a perfect supercell of 288 atoms with the same length along the line. Forces are under 0.02 eV/Å, with the atoms over 10 Å across the line from the defect held, on a 1×1×2 k-mesh that is shifted by a quarter step. Half-shifted meshes of 2×2×7 and 3×3×7 in the two cells, run from the same moments with no new search, change PBEsol's binding by -0.05 eV, which is added to each method's value. They also decide between places within 0.08 eV.", "search": "At the core the learned potential PET-MAD made 72 relaxations, from unlike hollows and other places and from random leaps. DFT relaxed 4 structures: the lowest of those. The perfect crystal was searched likewise, with 2 in DFT.", "known_errors": "This kind of calculation narrowly missed its check against measurements. r²SCAN gave 9 of 13 bindings within a factor of 1.5 (median error 18%), while H in Al, N in Fe, O in Ta and Ag in Al were 36 to 70% too weak. Differences between like cases had 13 of 16 signs right, but a median error of 53%, where 50% was allowed. That covers only the hosts Al, Fe, Ni, Cu, Ag, Ta and W. In a test with embedded-atom potentials, this cell bound a vacancy 16% more strongly in Al and 26% more strongly in Cu than a cell over twice as wide. In 5 DFT repeats, a line at least half as long again changed the binding by 0.015 eV (3%) on average. In 11 random cases, a search twice as wide and from another seed changed none by over 0.03 eV (3%). On nine bindings in Al, Cu, Mo and W, eight of them in smaller cells, r²SCAN in VASP differed by 0.012 eV (2%) on average, and by at most 0.035 eV (9%). On 27 in Al, Nb and Ta it differed by 0.029 eV (4%) on average, and most for Fe, whose moments differed too: by 0.12 eV (14%) in Ta, and by 0.23 eV in Nb, where our DFT code found no binding. In 58 tests of r²SCAN, PBEsol and RPBE on small cells, these settings gave forces within 0.5% of those at 600 eV with the default cores.", "binding_energy_eV": {"PBEsol": 0.6, "r²SCAN": 0.6, "RPBE": 0.49}, "agreement": "All find attraction. They span 0.11 eV, or 20% of their mean size.", "by_place": {"about": "PBEsol's binding at each unlike place that it relaxed, on the relaxations' mesh, plus the finer meshes' change of the best place's binding. So the other rows can be 0.1 eV off.", "columns": ["x from the core's middle (Å)", "y", "the clean site's volume (% over the crystal's)", "nearest atoms", "binding (eV)"], "rows": [[-5.2, 2.1, 4.5, "6 Cu at 1.95–2.15 Å", 0.6], [-1.4, 1.3, 3.2, "5 Cu at 1.92–2.07 Å", 0.59], [-2.6, 0.5, 1.5, "6 Cu at 1.92–2.11 Å", 0.47], [-5.2, 0.7, 1.6, "6 Cu at 1.89–2.35 Å", 0.41]]}, "structures_in_PBEsol": {"about": "Of the main states. Atoms are given in Å from the guest, with z along the line, and at the core y normal to {111}. The crystal's nearest neighbours are 2.52 Å apart. An interstitial's clean site is the six nearest atoms of the clean cell. A Löwdin charge depends on its basis, and suits only a comparison of the two places.", "clean_core": {"atoms_unlike_the_crystal's_by_common_neighbour_analysis_in_4.36_ang_of_line": {"bcc": 2, "hcp": 10, "other": 8}}, "at_the_core": {"ang_from_the_core's_middle": 5.6, "side": "away from the extra half-plane (stretched)", "clean_site's_Voronoi_volume_percent_over_the_crystal's": 4.5, "nearest_atoms": "6 Cu at 1.95–2.15 Å", "host_atoms_that_moved_over_0.3_bonds": 0, "Lowdin_charge_e": -1.06, "moment_added_to_the_cell_muB": 0.0, "atoms": ["O 0.00 0.00 0.00", "Cu -0.36 -0.93 -1.67", "Cu -0.07 1.28 1.50", "Cu 1.48 -0.91 0.95", "Cu 1.35 1.21 -0.85", "Cu -1.68 -0.83 0.69", "Cu -1.49 1.28 -0.87", "Cu -0.79 -2.96 -0.26", "Cu -0.12 -0.83 2.97", "Cu 2.66 -0.87 -1.35", "Cu -0.02 3.23 -0.17", "Cu 2.66 1.20 1.44", "Cu -0.10 1.19 -3.03", "Cu -2.76 1.33 1.34", "Cu -2.92 -0.71 -1.56", "Cu 1.61 -2.96 -0.40", "Cu 0.41 -2.96 1.86"]}, "in_the_perfect_crystal": {"nearest_atoms": "6 Cu at 1.95–1.96 Å", "host_atoms_that_moved_over_0.3_bonds": 0, "Lowdin_charge_e": -1.07, "moment_added_to_the_cell_muB": 0.0, "atoms": ["O 0.00 0.00 0.00", "Cu 0.01 -1.14 -1.59", "Cu 0.00 1.14 1.59", "Cu -1.39 1.13 -0.79", "Cu -1.38 -1.14 0.80", "Cu 1.39 -1.13 0.79", "Cu 1.39 1.13 -0.79", "Cu 0.00 1.04 -2.93", "Cu 0.00 -1.03 2.93", "Cu -2.55 -1.04 -1.47", "Cu -2.55 1.04 1.47", "Cu 0.01 -3.13 0.01", "Cu 2.56 -1.04 -1.47", "Cu 2.56 1.04 1.47", "Cu 0.00 3.13 -0.01"]}}, "run_times": ["PBEsol relaxation of the host alone in the dipole's cell, with a search for lower electronic states, in our DFT code (744 atoms): 177 s on one H200.", "a search of a defect's sites and shapes, with the learned potential PET-MAD, 2 runs (288 to 744 atoms): 379 s each on 16 vCPUs (AMD EPYC).", "PBEsol relaxation of the defect in the dipole's cell, with a search for lower electronic states, in our DFT code, 4 runs (745 atoms): 163 to 175 s each on one H200.", "PBEsol single point of the host alone in the dipole's cell, on a finer mesh, in our DFT code (744 atoms): 81 s on one H200.", "PBEsol single point of the defect in the dipole's cell, on a finer mesh, in our DFT code, 2 runs (745 atoms): 84 to 94 s each on one H200.", "r²SCAN single point of the defect in the dipole's cell, with a search for lower electronic states, in our DFT code (745 atoms): 264 s on one H200.", "r²SCAN single point of the host alone in the dipole's cell, with a search for lower electronic states, in our DFT code (744 atoms): 252 s on one H200.", "RPBE single point of the defect in the dipole's cell, with a search for lower electronic states, in our DFT code (745 atoms): 155 s on one H200.", "RPBE single point of the host alone in the dipole's cell, with a search for lower electronic states, in our DFT code (744 atoms): 149 s on one H200.", "PBEsol relaxation of the host alone in the perfect supercell, with a search for lower electronic states, in our DFT code (288 atoms): 675 s on 16 vCPUs (AMD EPYC).", "PBEsol relaxation of the defect in the perfect supercell, with a search for lower electronic states, in our DFT code, 2 runs (289 atoms): 770 to 779 s each on 16 vCPUs (AMD EPYC).", "PBEsol single point of the host alone in the perfect supercell, on a finer mesh, in our DFT code (288 atoms): 26 s on one H200.", "PBEsol single point of the defect in the perfect supercell, on a finer mesh, in our DFT code (289 atoms): 27 s on one H200.", "r²SCAN single point of the defect in the perfect supercell, with a search for lower electronic states, in our DFT code (289 atoms): 1,198 s on 16 vCPUs (AMD EPYC).", "r²SCAN single point of the host alone in the perfect supercell, with a search for lower electronic states, in our DFT code (288 atoms): 1,146 s on 16 vCPUs (AMD EPYC).", "RPBE single point of the defect in the perfect supercell, with a search for lower electronic states, in our DFT code (289 atoms): 719 s on 16 vCPUs (AMD EPYC).", "RPBE single point of the host alone in the perfect supercell, with a search for lower electronic states, in our DFT code (288 atoms): 707 s on 16 vCPUs (AMD EPYC)."]}